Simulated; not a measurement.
{"series": "Guests on sites of In at the coherent twin boundary on (1 1 1) in zinc-blende InAs", "what_changes": "the guest", "about": "These values are gathered from the members' own records, and the series may have further members that aren't given here. A pair of members is compared in the methods that have both. The methods disagree on it if two put it in opposite orders, each by more than any stated margin, and it's otherwise too close to tell if one is within that margin. Signs are counted likewise. A percentage is null where the mean size is within the margin. Agreement between methods doesn't show that they're right.", "quantities": [{"quantity": "the segregation energy on the site nearest the fault's middle, in eV", "methods_and_checks": [{"for": ["Be on a site of In, at a charge of −1", "Mg on a site of In, at a charge of −1", "Ca on a site of In, at a charge of −1", "Mn on a site of In, at a charge of −1", "Zn on a site of In, at a charge of −1", "Cd on a site of In, at a charge of −1"], "about": "Each energy is against a site far from the fault, and is negative where the fault binds the guest. The fault is polar: in r²SCAN an electron's potential energy steps by +0.012 eV across it, as the height rises towards the cation face. So a negative guest lies 0.012 eV higher anywhere above the fault, until free carriers screen the step. Its energies are shifted to count from the crystal on the other side, with the repeated cell's own field taken out. Every method takes r²SCAN's step, so they agree more than they otherwise would. r²SCAN relaxed a member in our DFT code, with plane waves and PAW, and any other functional is a single point on that structure, scaled to its own volume but for HSE06 and TASK. No segregation energy has been checked against a measurement."}, {"for": ["B on a site of In, neutral", "Al on a site of In, neutral", "Sc on a site of In, neutral", "Fe on a site of In, neutral", "Ga on a site of In, neutral", "As on a site of In, neutral", "Y on a site of In, neutral", "Sb on a site of In, neutral", "Tl on a site of In, neutral"], "about": "Each energy is against a site far from the fault, and is negative where the fault binds the guest. r²SCAN relaxed a member in our DFT code, with plane waves and PAW, and any other functional is a single point on that structure, scaled to its own volume but for HSE06 and TASK. No segregation energy has been checked against a measurement."}, {"for": ["C on a site of In, at a charge of +1", "Si on a site of In, at a charge of +1", "Ti on a site of In, at a charge of +1", "Ge on a site of In, at a charge of +1", "Zr on a site of In, at a charge of +1", "Sn on a site of In, at a charge of +1"], "about": "Each energy is against a site far from the fault, and is negative where the fault binds the guest. The fault is polar: in r²SCAN an electron's potential energy steps by +0.012 eV across it, as the height rises towards the cation face. So a positive guest lies 0.012 eV higher anywhere below the fault, until free carriers screen the step. Its energies are shifted to count from the crystal on the other side, with the repeated cell's own field taken out. Every method takes r²SCAN's step, so they agree more than they otherwise would. r²SCAN relaxed a member in our DFT code, with plane waves and PAW, and any other functional is a single point on that structure, scaled to its own volume but for HSE06 and TASK. No segregation energy has been checked against a measurement."}], "members": [{"member": "Be on a site of In, at a charge of −1", "r2SCAN": 0.038, "HSE06": 0.035, "PBEsol": 0.036, "r2SCAN in VASP": 0.04}, {"member": "B on a site of In, neutral", "r2SCAN": 0.049, "HSE06": 0.043, "PBEsol": 0.042}, {"member": "C on a site of In, at a charge of +1", "r2SCAN": 0.044, "HSE06": 0.036, "PBEsol": 0.032}, {"member": "Mg on a site of In, at a charge of −1", "r2SCAN": -0.004, "HSE06": -0.003, "PBEsol": -0.005}, {"member": "Al on a site of In, neutral", "r2SCAN": 0.014, "HSE06": 0.013, "PBEsol": 0.011}, {"member": "Si on a site of In, at a charge of +1", "r2SCAN": 0.03, "HSE06": 0.029, "PBEsol": 0.024}, {"member": "Ca on a site of In, at a charge of −1", "r2SCAN": -0.045, "HSE06": -0.041, "PBEsol": -0.05}, {"member": "Sc on a site of In, neutral", "r2SCAN": -0.042, "HSE06": -0.037, "PBEsol": -0.05}, {"member": "Ti on a site of In, at a charge of +1", "r2SCAN": -0.043, "HSE06": -0.039, "PBEsol": -0.056}, {"member": "Mn on a site of In, at a charge of −1", "r2SCAN": 0.0, "HSE06": -0.002, "PBEsol": -0.001}, {"member": "Fe on a site of In, neutral", "r2SCAN": -0.009, "HSE06": -0.009, "PBEsol": -0.016}, {"member": "Zn on a site of In, at a charge of −1", "r2SCAN": 0.021, "HSE06": 0.016, "PBEsol": 0.021}, {"member": "Ga on a site of In, neutral", "r2SCAN": 0.017, "HSE06": 0.015, "PBEsol": 0.015}, {"member": "Ge on a site of In, at a charge of +1", "r2SCAN": 0.024, "HSE06": 0.023, "PBEsol": 0.019}, {"member": "As on a site of In, neutral", "r2SCAN": -0.017, "HSE06": -0.016, "PBEsol": -0.019}, {"member": "Y on a site of In, neutral", "r2SCAN": -0.057, "HSE06": -0.052, "PBEsol": -0.065}, {"member": "Zr on a site of In, at a charge of +1", "r2SCAN": -0.061, "HSE06": -0.056, "PBEsol": -0.074}, {"member": "Cd on a site of In, at a charge of −1", "r2SCAN": 0.001, "HSE06": 0.001, "PBEsol": 0.003}, {"member": "Sn on a site of In, at a charge of +1", "r2SCAN": 0.009, "HSE06": 0.011, "PBEsol": 0.007}, {"member": "Sb on a site of In, neutral", "r2SCAN": -0.029, "HSE06": -0.027, "PBEsol": -0.03}, {"member": "Tl on a site of In, neutral", "r2SCAN": -0.003, "HSE06": -0.002, "PBEsol": -0.003}], "agreement": {"margin": 0.01, "all methods": {"on_each_member's_sign": {"agree": 15, "disagree": 0, "too_close_to_tell": 6}, "on_each_pair's_order": {"agree": 172, "disagree": 0, "too_close_to_tell": 38}}, "HSE06 against r2SCAN": {"on_each_member's_sign": {"agree": 15, "disagree": 0, "too_close_to_tell": 6}, "on_each_pair's_order": {"agree": 176, "disagree": 0, "too_close_to_tell": 34}, "mean_difference": 4.76e-05, "mean_absolute_difference_as_percent_of_the_mean_size": 10.6, "mean_absolute_difference_in_changes_between_members_as_percent_of_their_mean_size": 10.8}, "PBEsol against r2SCAN": {"on_each_member's_sign": {"agree": 15, "disagree": 0, "too_close_to_tell": 6}, "on_each_pair's_order": {"agree": 174, "disagree": 0, "too_close_to_tell": 36}, "mean_difference": -0.00457, "mean_absolute_difference_as_percent_of_the_mean_size": 18.0, "mean_absolute_difference_in_changes_between_members_as_percent_of_their_mean_size": 12.9}}}, {"quantity": "the segregation energy on the next site, 2.2 Å from the fault's middle, in eV", "methods_and_checks": [{"for": ["Be on a site of In, at a charge of −1", "Mg on a site of In, at a charge of −1", "Ca on a site of In, at a charge of −1", "Mn on a site of In, at a charge of −1", "Zn on a site of In, at a charge of −1", "Cd on a site of In, at a charge of −1"], "about": "Each energy is against a site far from the fault, and is negative where the fault binds the guest. The fault is polar: in r²SCAN an electron's potential energy steps by +0.012 eV across it, as the height rises towards the cation face. So a negative guest lies 0.012 eV higher anywhere above the fault, until free carriers screen the step. Its energies are shifted to count from the crystal on the other side, with the repeated cell's own field taken out. Every method takes r²SCAN's step, so they agree more than they otherwise would. r²SCAN relaxed a member in our DFT code, with plane waves and PAW, and any other functional is a single point on that structure, scaled to its own volume but for HSE06 and TASK. No segregation energy has been checked against a measurement."}, {"for": ["B on a site of In, neutral", "Al on a site of In, neutral", "Sc on a site of In, neutral", "Fe on a site of In, neutral", "Ga on a site of In, neutral", "As on a site of In, neutral", "Y on a site of In, neutral", "Sb on a site of In, neutral", "Tl on a site of In, neutral"], "about": "Each energy is against a site far from the fault, and is negative where the fault binds the guest. r²SCAN relaxed a member in our DFT code, with plane waves and PAW, and any other functional is a single point on that structure, scaled to its own volume but for HSE06 and TASK. No segregation energy has been checked against a measurement."}, {"for": ["C on a site of In, at a charge of +1", "Si on a site of In, at a charge of +1", "Ti on a site of In, at a charge of +1", "Ge on a site of In, at a charge of +1", "Zr on a site of In, at a charge of +1", "Sn on a site of In, at a charge of +1"], "about": "Each energy is against a site far from the fault, and is negative where the fault binds the guest. The fault is polar: in r²SCAN an electron's potential energy steps by +0.012 eV across it, as the height rises towards the cation face. So a positive guest lies 0.012 eV higher anywhere below the fault, until free carriers screen the step. Its energies are shifted to count from the crystal on the other side, with the repeated cell's own field taken out. Every method takes r²SCAN's step, so they agree more than they otherwise would. r²SCAN relaxed a member in our DFT code, with plane waves and PAW, and any other functional is a single point on that structure, scaled to its own volume but for HSE06 and TASK. No segregation energy has been checked against a measurement."}], "members": [{"member": "Be on a site of In, at a charge of −1", "r2SCAN": 0.017, "HSE06": 0.015, "PBEsol": 0.012, "r2SCAN in VASP": 0.021}, {"member": "B on a site of In, neutral", "r2SCAN": -0.017, "HSE06": -0.019, "PBEsol": -0.023}, {"member": "C on a site of In, at a charge of +1", "r2SCAN": -0.035, "HSE06": -0.038, "PBEsol": -0.042}, {"member": "Mg on a site of In, at a charge of −1", "r2SCAN": 0.01, "HSE06": 0.009, "PBEsol": 0.008}, {"member": "Al on a site of In, neutral", "r2SCAN": -0.004, "HSE06": -0.005, "PBEsol": -0.007}, {"member": "Si on a site of In, at a charge of +1", "r2SCAN": -0.012, "HSE06": -0.012, "PBEsol": -0.016}, {"member": "Ca on a site of In, at a charge of −1", "r2SCAN": -0.033, "HSE06": -0.029, "PBEsol": -0.03}, {"member": "Sc on a site of In, neutral", "r2SCAN": -0.027, "HSE06": -0.027, "PBEsol": -0.03}, {"member": "Ti on a site of In, at a charge of +1", "r2SCAN": -0.016, "HSE06": -0.015, "PBEsol": -0.022}, {"member": "Mn on a site of In, at a charge of −1", "r2SCAN": 0.017, "HSE06": 0.014, "PBEsol": 0.017}, {"member": "Fe on a site of In, neutral", "r2SCAN": 0.001, "HSE06": -0.002, "PBEsol": 0.0}, {"member": "Zn on a site of In, at a charge of −1", "r2SCAN": 0.023, "HSE06": 0.021, "PBEsol": 0.021}, {"member": "Ga on a site of In, neutral", "r2SCAN": 0.002, "HSE06": 0.001, "PBEsol": 0.001}, {"member": "Ge on a site of In, at a charge of +1", "r2SCAN": -0.003, "HSE06": -0.004, "PBEsol": -0.004}, {"member": "As on a site of In, neutral", "r2SCAN": -0.047, "HSE06": -0.045, "PBEsol": -0.051}, {"member": "Y on a site of In, neutral", "r2SCAN": -0.056, "HSE06": -0.052, "PBEsol": -0.056}, {"member": "Zr on a site of In, at a charge of +1", "r2SCAN": -0.039, "HSE06": -0.037, "PBEsol": -0.045}, {"member": "Cd on a site of In, at a charge of −1", "r2SCAN": 0.018, "HSE06": 0.018, "PBEsol": 0.019}, {"member": "Sn on a site of In, at a charge of +1", "r2SCAN": -0.002, "HSE06": -0.002, "PBEsol": -0.003}, {"member": "Sb on a site of In, neutral", "r2SCAN": -0.063, "HSE06": -0.061, "PBEsol": -0.064}, {"member": "Tl on a site of In, neutral", "r2SCAN": 0.009, "HSE06": 0.009, "PBEsol": 0.01}], "agreement": {"margin": 0.01, "all methods": {"on_each_member's_sign": {"agree": 14, "disagree": 0, "too_close_to_tell": 7}, "on_each_pair's_order": {"agree": 161, "disagree": 0, "too_close_to_tell": 49}}, "HSE06 against r2SCAN": {"on_each_member's_sign": {"agree": 14, "disagree": 0, "too_close_to_tell": 7}, "on_each_pair's_order": {"agree": 163, "disagree": 0, "too_close_to_tell": 47}, "mean_difference": -0.00019, "mean_absolute_difference_as_percent_of_the_mean_size": 7.5, "mean_absolute_difference_in_changes_between_members_as_percent_of_their_mean_size": 8.0}, "PBEsol against r2SCAN": {"on_each_member's_sign": {"agree": 14, "disagree": 0, "too_close_to_tell": 7}, "on_each_pair's_order": {"agree": 164, "disagree": 0, "too_close_to_tell": 46}, "mean_difference": -0.00229, "mean_absolute_difference_as_percent_of_the_mean_size": 12.9, "mean_absolute_difference_in_changes_between_members_as_percent_of_their_mean_size": 10.6}}}]}